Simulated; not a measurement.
{"formula": "Gd5As2O10Br", "space_group": "C2/m", "property": "altermagnetism and spin splitting", "method": {"name": "r²SCAN", "program": "dft", "known_error": "Its classing of a given order agreed with a second analysis for all 137 antiferromagnets in our tests, so it is as sure as the calculated order and structure."}, "notes": ["The remaining notes are on the crystal's structure and ground state.", "The gap in r²SCAN is typically 20 to 30% too narrow, by our tests.", "r²SCAN can choose the wrong magnetic order, or give one to a crystal that really has none."], "structure": {"cell": {"a": 12.191, "b": 5.601, "c": 8.902, "beta": 116.11}, "sites": [["Gd", "2a", 0, 0, 0], ["Gd", "4i", 0.2554, 0, 0.877], ["Gd", "4i", 0.4995, 0, 0.7095], ["As", "4i", 0.217, 0, 0.3907], ["O", "4i", 0.3637, 0, 0.4002], ["O", "8j", 0.1197, 0.2533, 0.9135], ["O", "8j", 0.1424, 0.2362, 0.2427], ["Br", "2c", 0, 0, 0.5]], "relaxed_in": "r²SCAN", "starting_structure": "a guess, made by putting other elements into another crystal's structure, and relaxing or resizing it with learned potentials"}, "values": {"is_altermagnet": false, "largest_spin_moment_within_a_sphere_μB": 6.89}, "ground_state": {"method": "r²SCAN", "program": "dft", "energy_above_hull_meV_per_atom": 0, "magnetic_order": "antiferromagnetic"}, "notes_on_the_results": {"notes": ["In the calculated order, spins are opposed in all of the Gd2–Gd3 pairs at 3.58 Å and in all of the Gd2–Gd2 pairs at 3.59 Å. An element's sites are numbered as they come in the structure. The real crystal's pattern can be another.", "It isn't an altermagnet, since a translation takes one spin's atoms to the other's, which makes the two spins' bands the same at every k-point. None of the orders that were searched is one."]}}